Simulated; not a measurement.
{"formula": "PdB2S4O16", "space_group": "P-1", "property": "infrared spectrum", "method": {"name": "r²SCAN+rVV10, from the harmonic vibrations at Γ and the Born charges, with the response to a field in r²SCAN", "program": "dft", "known_error": "In our tests of r²SCAN on 200 measured infrared and Raman lines of 41 crystals, half of the frequencies were within 1.6% and nine in ten within 7%, soft ones worst, but no intensity was compared with a measurement."}, "notes": ["By symmetry, the optical modes are 33Ag, seen in Raman spectra alone; and 33Au, seen in infrared spectra alone.", "Only a few kinds of bond are examined in naming a mode's motion, so it may also stretch others.", "The lines are at their harmonic, transverse frequencies. Stability away from Γ wasn't calculated. Intensities are areas, averaged over directions and for a mole of the formula as it's written. A relative one has the largest as 100, and is null where symmetry forbids the line. Only the main shares of the kinetic energy are given.", "The remaining notes are on the crystal's structure and ground state.", "In our tests on compounds of Rh, Ir, Pd, Pt or Au with oxygen or a halogen, the gap in r²SCAN+rVV10 was typically 30 to 50% narrower than HSE06's, which may itself be too wide."], "values": {"infrared_active_lines": 33, "strongest_line_cm-1": 976, "its_intensity_km_per_mol": 4863, "total_intensity_km_per_mol": 18729, "highest_polar_longitudinal_frequency_cm-1": 1418, "lines": [{"frequency_cm-1": 68, "symmetry": "Ag", "relative_intensity": null, "raman_active": true, "kinetic_energy": "O 87%"}, {"frequency_cm-1": 79, "symmetry": "Ag", "relative_intensity": null, "raman_active": true, "kinetic_energy": "O 83%, S 17%"}, {"frequency_cm-1": 80, "symmetry": "Au", "relative_intensity": 0, "raman_active": false, "kinetic_energy": "O 68%, Pd 19%"}, {"frequency_cm-1": 104, "symmetry": "Ag", "relative_intensity": null, "raman_active": true, "kinetic_energy": "O 82%, S 17%"}, {"frequency_cm-1": 121, "symmetry": "Ag", "relative_intensity": null, "raman_active": true, "kinetic_energy": "O 89%"}, {"frequency_cm-1": 127, "symmetry": "Au", "relative_intensity": 0, "raman_active": false, "kinetic_energy": "O 76%"}, {"frequency_cm-1": 141, "symmetry": "Ag", "relative_intensity": null, "raman_active": true, "kinetic_energy": "O 80%, S 19%"}, {"frequency_cm-1": 153, "symmetry": "Au", "relative_intensity": 0, "raman_active": false, "kinetic_energy": "O 58%, Pd 35%"}, {"frequency_cm-1": 162, "symmetry": "Au", "relative_intensity": 0, "raman_active": false, "kinetic_energy": "O 51%, Pd 39%"}, {"frequency_cm-1": 168, "symmetry": "Ag", "relative_intensity": null, "raman_active": true, "kinetic_energy": "O 85%"}, {"frequency_cm-1": 190, "symmetry": "Au", "relative_intensity": 0, "raman_active": false, "kinetic_energy": "O 45%, Pd 42%"}, {"frequency_cm-1": 213, "symmetry": "Au", "relative_intensity": 0, "raman_active": false, "kinetic_energy": "O 71%, S 15%"}, {"frequency_cm-1": 216, "symmetry": "Ag", "relative_intensity": null, "raman_active": true, "kinetic_energy": "O 74%, S 26%"}, {"frequency_cm-1": 226, "symmetry": "Au", "relative_intensity": 1, "raman_active": false, "kinetic_energy": "O 58%, Pd 25%, S 17%"}, {"frequency_cm-1": 256, "symmetry": "Ag", "relative_intensity": null, "raman_active": true, "kinetic_energy": "O 74%, S 25%"}, {"frequency_cm-1": 265, "symmetry": "Au", "relative_intensity": 0, "raman_active": false, "kinetic_energy": "O 85%"}, {"frequency_cm-1": 266, "symmetry": "Ag", "relative_intensity": null, "raman_active": true, "kinetic_energy": "O 72%, S 26%"}, {"frequency_cm-1": 312, "symmetry": "Au", "relative_intensity": 0, "raman_active": false, "kinetic_energy": "O 90%"}, {"frequency_cm-1": 315, "symmetry": "Au", "relative_intensity": 0, "raman_active": false, "kinetic_energy": "O 81%, S 16%"}, {"frequency_cm-1": 321, "symmetry": "Ag", "relative_intensity": null, "raman_active": true, "kinetic_energy": "O 81%, S 18%"}, {"frequency_cm-1": 345, "symmetry": "Ag", "relative_intensity": null, "raman_active": true, "kinetic_energy": "O 79%"}, {"frequency_cm-1": 380, "symmetry": "Au", "relative_intensity": 0, "raman_active": false, "kinetic_energy": "O 81%"}, {"frequency_cm-1": 393, "symmetry": "Au", "relative_intensity": 0, "raman_active": false, "kinetic_energy": "O 94%"}, {"frequency_cm-1": 395, "symmetry": "Ag", "relative_intensity": null, "raman_active": true, "kinetic_energy": "O 84%"}, {"frequency_cm-1": 406, "symmetry": "Ag", "relative_intensity": null, "raman_active": true, "kinetic_energy": "O 85%"}, {"frequency_cm-1": 431, "symmetry": "Au", "relative_intensity": 2, "raman_active": false, "kinetic_energy": "O 83%"}, {"frequency_cm-1": 457, "symmetry": "Au", "relative_intensity": 0, "raman_active": false, "kinetic_energy": "O 86%"}, {"frequency_cm-1": 463, "symmetry": "Ag", "relative_intensity": null, "raman_active": true, "kinetic_energy": "O 79%"}, {"frequency_cm-1": 475, "symmetry": "Ag", "relative_intensity": null, "raman_active": true, "kinetic_energy": "O 86%"}, {"frequency_cm-1": 514, "symmetry": "Au", "relative_intensity": 10, "raman_active": false, "kinetic_energy": "O 67%, S 20%"}, {"frequency_cm-1": 519, "symmetry": "Ag", "relative_intensity": null, "raman_active": true, "kinetic_energy": "O 73%, S 20%"}, {"frequency_cm-1": 528, "symmetry": "Au", "relative_intensity": 14, "raman_active": false, "kinetic_energy": "O 70%, S 21%"}, {"frequency_cm-1": 537, "symmetry": "Ag", "relative_intensity": null, "raman_active": true, "kinetic_energy": "O 75%, S 19%"}, {"frequency_cm-1": 554, "symmetry": "Au", "relative_intensity": 10, "raman_active": false, "kinetic_energy": "O 73%, S 24%"}, {"frequency_cm-1": 564, "symmetry": "Ag", "relative_intensity": null, "raman_active": true, "kinetic_energy": "O 76%, S 22%"}, {"frequency_cm-1": 565, "symmetry": "Au", "relative_intensity": 8, "raman_active": false, "kinetic_energy": "O 76%, S 20%"}, {"frequency_cm-1": 603, "symmetry": "Ag", "relative_intensity": null, "raman_active": true, "kinetic_energy": "O 73%, S 23%"}, {"frequency_cm-1": 607, "symmetry": "Au", "relative_intensity": 4, "raman_active": false, "kinetic_energy": "O 78%, S 18%"}, {"frequency_cm-1": 612, "symmetry": "Ag", "relative_intensity": null, "raman_active": true, "kinetic_energy": "O 77%, S 20%"}, {"frequency_cm-1": 624, "symmetry": "Au", "relative_intensity": 9, "raman_active": false, "kinetic_energy": "O 79%"}, {"frequency_cm-1": 642, "symmetry": "Ag", "relative_intensity": null, "raman_active": true, "kinetic_energy": "O 76%"}, {"frequency_cm-1": 649, "symmetry": "Au", "relative_intensity": 2, "raman_active": false, "kinetic_energy": "O 77%"}, {"frequency_cm-1": 711, "symmetry": "Ag", "relative_intensity": null, "raman_active": true, "kinetic_energy": "O 84%"}, {"frequency_cm-1": 732, "symmetry": "Au", "relative_intensity": 3, "raman_active": false, "kinetic_energy": "O 63%, S 34%"}, {"frequency_cm-1": 848, "symmetry": "Au", "relative_intensity": 11, "raman_active": false, "kinetic_energy": "B 48%, O 45%"}, {"frequency_cm-1": 851, "symmetry": "Ag", "relative_intensity": null, "raman_active": true, "kinetic_energy": "O 49%, B 44%"}, {"frequency_cm-1": 880, "symmetry": "Au", "relative_intensity": 41, "raman_active": false, "kinetic_energy": "O 63%, B 34%"}, {"frequency_cm-1": 887, "symmetry": "Ag", "relative_intensity": null, "raman_active": true, "kinetic_energy": "O 71%, B 23%", "motion": "stretches B–O and S–O"}, {"frequency_cm-1": 907, "symmetry": "Au", "relative_intensity": 47, "raman_active": false, "kinetic_energy": "O 68%, B 27%", "motion": "stretches B–O and S–O"}, {"frequency_cm-1": 922, "symmetry": "Ag", "relative_intensity": null, "raman_active": true, "kinetic_energy": "O 73%, B 21%", "motion": "stretches B–O and S–O"}, {"frequency_cm-1": 956, "symmetry": "Au", "relative_intensity": 2, "raman_active": false, "kinetic_energy": "B 42%, S 35%, O 23%"}, {"frequency_cm-1": 964, "symmetry": "Ag", "relative_intensity": null, "raman_active": true, "kinetic_energy": "B 47%, S 33%, O 20%"}, {"frequency_cm-1": 976, "symmetry": "Au", "relative_intensity": 100, "raman_active": false, "kinetic_energy": "O 66%, S 29%", "motion": "stretches S–O"}, {"frequency_cm-1": 983, "symmetry": "Ag", "relative_intensity": null, "raman_active": true, "kinetic_energy": "O 39%, B 37%, S 24%", "motion": "stretches S–O"}, {"frequency_cm-1": 992, "symmetry": "Ag", "relative_intensity": null, "raman_active": true, "kinetic_energy": "O 62%, S 24%", "motion": "stretches S–O"}, {"frequency_cm-1": 1012, "symmetry": "Au", "relative_intensity": 39, "raman_active": false, "kinetic_energy": "O 69%, S 23%", "motion": "stretches S–O"}, {"frequency_cm-1": 1065, "symmetry": "Ag", "relative_intensity": null, "raman_active": true, "kinetic_energy": "O 92%", "motion": "stretches S–O"}, {"frequency_cm-1": 1095, "symmetry": "Au", "relative_intensity": 14, "raman_active": false, "kinetic_energy": "O 58%, B 27%, S 16%", "motion": "stretches S–O and B–O"}, {"frequency_cm-1": 1109, "symmetry": "Ag", "relative_intensity": null, "raman_active": true, "kinetic_energy": "O 61%, B 26%", "motion": "stretches S–O and B–O"}, {"frequency_cm-1": 1112, "symmetry": "Au", "relative_intensity": 25, "raman_active": false, "kinetic_energy": "O 56%, B 27%, S 16%", "motion": "stretches B–O and S–O"}, {"frequency_cm-1": 1156, "symmetry": "Au", "relative_intensity": 3, "raman_active": false, "kinetic_energy": "O 75%, S 21%", "motion": "stretches S–O"}, {"frequency_cm-1": 1173, "symmetry": "Ag", "relative_intensity": null, "raman_active": true, "kinetic_energy": "O 64%, S 35%", "motion": "stretches S–O"}, {"frequency_cm-1": 1371, "symmetry": "Au", "relative_intensity": 25, "raman_active": false, "kinetic_energy": "O 59%, S 41%", "motion": "stretches S–O"}, {"frequency_cm-1": 1380, "symmetry": "Au", "relative_intensity": 12, "raman_active": false, "kinetic_energy": "O 58%, S 41%", "motion": "stretches S–O"}, {"frequency_cm-1": 1380, "symmetry": "Ag", "relative_intensity": null, "raman_active": true, "kinetic_energy": "O 58%, S 42%", "motion": "stretches S–O"}, {"frequency_cm-1": 1394, "symmetry": "Ag", "relative_intensity": null, "raman_active": true, "kinetic_energy": "O 57%, S 42%", "motion": "stretches S–O"}]}, "structure": {"cell": {"a": 5.294, "b": 7.163, "c": 7.909, "alpha": 73.63, "beta": 78.81, "gamma": 92.91}, "sites": [["Pd", "1a", 0, 0, 0], ["B", "2i", 0.1022, 0.2787, 0.4781], ["S", "2i", 0.0754, 0.4266, 0.7605], ["S", "2i", 0.2669, 1.0117, 0.3128], ["O", "2i", 0.0639, 0.0832, 0.2145], ["O", "2i", 0.1158, 0.4369, 0.3119], ["O", "2i", 0.1074, 0.7366, 0.109], ["O", "2i", 0.168, 0.8069, 0.4468], ["O", "2i", 0.2147, 0.3568, 0.6038], ["O", "2i", 0.2818, 0.1398, 0.4364], ["O", "2i", 0.2648, 0.5151, 0.8257], ["O", "2i", 0.5152, 1.0035, 0.2128]], "relaxed_in": "r²SCAN+rVV10", "starting_structure": "a guess, made by putting other elements into another crystal's structure, and relaxing or resizing it with learned potentials"}, "ground_state": {"method": "r²SCAN+rVV10", "program": "dft", "energy_above_hull_meV_per_atom": 6, "magnetic_order": "none"}, "notes_on_the_results": {"notes": ["The Born charges, as means over directions and each element's atoms, are 1.99 for Pd, 2.80 for B, 3.78 for S and −1.42 for O. A line's dipole needn't follow from the mean Born charges, since their principal values run from 1.00 to 2.99 for Pd, from 1.98 to 3.33 for B, from 2.66 to 5.03 for S and from −3.54 to −0.53 for O."]}, "run_times": {"this_property": ["r²SCAN+rVV10 finite-difference Γ-point phonons with their ground state (23 atoms, 60 k-points): 5.1 min on 16 vCPUs (AMD EPYC).", "r²SCAN DFPT permittivity and Born charges with their ground state (23 atoms, 60 k-points, further k-points of its own for the field's response): 21 s on 16 vCPUs (AMD EPYC).", "Together these used 87 vCPU-minutes."]}}